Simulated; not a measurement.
{"formula": "BaLa3Al2", "space_group": "Pmc2_1", "property": "Bader charges", "method": {"name": "r²SCAN, with Bader's analysis of the density", "program": "our DFT code", "known_error": "In our tests on over 100 crystals, our DFT code's and VASP's mean charges of an element differed by 0.01 e in the median, and by about 0.3 e at most, in perchlorates, where our DFT code's match a calculation with all the electrons."}, "notes": ["Sites are numbered by element in the order of the structure's list, and are given only where an element's atoms differ by 0.05 e or more.", "A Bader charge is not an oxidation state: in a salt it's usually smaller, and in an alloy it also counts how the atoms share the space.", "Our own script averages the atoms' charges, and gives any maximum of the density on a bond between two like atoms of a non-metal or metalloid to those atoms.", "Electrons between the atoms, as in an electride, count as an atom's unless the density has a maximum there."], "values": {"mean_charges_e": {"Ba": 0.79, "La": 0.88, "Al": -1.71}, "charges_of_unlike_sites_e": {"La1": 0.91, "La2": 0.91, "La3": 0.82}, "mean_basin_volumes_Å3": {"Ba": 29.8, "La": 29.3, "Al": 38.7}}, "structure": {"cell": {"a": 5.528, "b": 10.014, "c": 7.054}, "sites": [["Ba", "2a", 0, 0.0486, 0], ["La", "2a", 0, 0.3343, 0.2879], ["La", "2b", 0.5, 0.1731, 0.7167], ["La", "2b", 0.5, 0.4546, -0.002], ["Al", "2a", 0, 0.35, 0.7698], ["Al", "2b", 0.5, 0.1669, 0.2415]], "relaxed_in": "r²SCAN", "starting_structure": "a guess, made by putting other elements into a known structure and scaling its cell"}, "ground_state": {"method": "r²SCAN", "program": "our DFT code", "energy_above_hull_meV_per_atom": 94, "magnetic_order": "none"}, "run_times": {"this_property": ["Our DFT code, r²SCAN single point with Bader charges (12 atoms, 240 k-points): 25 s on 16 vCPUs (AMD EPYC)."]}}